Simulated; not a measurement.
{"series": "Adsorption of pyridine on H-ended Si, beyond DFT", "what_changes": "the face", "about": "These values are gathered from the members' own records, and the series may have further members that aren't given here. A pair of members is compared in the methods that have both. The methods disagree on it if two put it in opposite orders, each by more than any stated margin, and it's otherwise too close to tell if one is within that margin. Signs are counted likewise. A percentage is null where the mean size is within the margin. Agreement between methods doesn't show that they're right.", "quantities": [{"quantity": "adsorption energy, in eV", "methods_and_checks": ["Plane-wave PAW DFT, with one adsorbate in a periodic slab's cell. A learned potential proposed the poses, r²SCAN+rVV10 relaxed the best, and the other functionals took its lowest structure, which they relaxed again on metals and left as it was elsewhere, so another form may be lower in them. Each value is for the lowest structure found in which the adsorbate stays whole, counted from the clean slab and the free adsorbate, and is negative for binding. A member that reacted in every start, or in effect in its lowest structure, is missing. Reactions weren't searched for and no barrier was calculated, so a member with no remark on a lower product may be only metastable too. Members can also differ in their cell, as each one's coverage shows, and unlike surfaces in their slab's thickness and in how fully they're ended. The methods beyond DFT are single points on r²SCAN+rVV10's structures. The RPA takes the whole slab and PBEsol's orbitals, and rSE adds renormalised single excitations. A CCSD(T)-corrected value is RPA+rSE's on the slab, or failing that r²SCAN+rVV10's, plus CCSD(T)'s difference from it on a capped cluster."], "members": [{"member": "Si(100)-(2×1), with one H on each dimer atom", "note": "0.8 per nm²; no bond to the surface; in r²SCAN+rVV10 its class is unchecked against measurements; in CCSD(T) its class is unchecked against measurements", "CCSD(T)-corrected": -0.3, "RPA+rSE": -0.31, "RPA": -0.23, "r²SCAN+rVV10": -0.3, "rev-vdW-DF2": -0.28, "RPBE-D3": -0.27, "HSE06-D3": -0.34, "ωB97M-V": -0.36}, {"member": "Si(111), with one H on each top Si atom", "note": "0.9 per nm²; no bond to the surface; in r²SCAN+rVV10 its class is unchecked against measurements; in CCSD(T) its class is unchecked against measurements", "CCSD(T)-corrected": -0.31, "RPA+rSE": -0.29, "RPA": -0.26, "r²SCAN+rVV10": -0.3, "rev-vdW-DF2": -0.31, "RPBE-D3": -0.31, "HSE06-D3": -0.4, "ωB97M-V": -0.39}], "agreement": {"margin": 0.05, "all methods": {"on_each_member's_sign": {"agree": 2, "disagree": 0}, "on_each_pair's_order": {"agree": 0, "disagree": 0, "too_close_to_tell": 1}}, "RPA+rSE against CCSD(T)-corrected": {"on_each_member's_sign": {"agree": 2, "disagree": 0}, "on_each_pair's_order": {"agree": 0, "disagree": 0, "too_close_to_tell": 1}, "mean_difference": 0.005, "mean_absolute_difference_as_percent_of_the_mean_size": 4.9, "mean_absolute_difference_in_changes_between_members_as_percent_of_their_mean_size": null}, "RPA against CCSD(T)-corrected": {"on_each_member's_sign": {"agree": 2, "disagree": 0}, "on_each_pair's_order": {"agree": 0, "disagree": 0, "too_close_to_tell": 1}, "mean_difference": 0.06, "mean_absolute_difference_as_percent_of_the_mean_size": 19.7, "mean_absolute_difference_in_changes_between_members_as_percent_of_their_mean_size": null}, "r²SCAN+rVV10 against CCSD(T)-corrected": {"on_each_member's_sign": {"agree": 2, "disagree": 0}, "on_each_pair's_order": {"agree": 0, "disagree": 0, "too_close_to_tell": 1}, "mean_difference": 0.005, "mean_absolute_difference_as_percent_of_the_mean_size": 1.6, "mean_absolute_difference_in_changes_between_members_as_percent_of_their_mean_size": null}, "rev-vdW-DF2 against CCSD(T)-corrected": {"on_each_member's_sign": {"agree": 2, "disagree": 0}, "on_each_pair's_order": {"agree": 0, "disagree": 0, "too_close_to_tell": 1}, "mean_difference": 0.01, "mean_absolute_difference_as_percent_of_the_mean_size": 3.3, "mean_absolute_difference_in_changes_between_members_as_percent_of_their_mean_size": null}, "RPBE-D3 against CCSD(T)-corrected": {"on_each_member's_sign": {"agree": 2, "disagree": 0}, "on_each_pair's_order": {"agree": 0, "disagree": 0, "too_close_to_tell": 1}, "mean_difference": 0.015, "mean_absolute_difference_as_percent_of_the_mean_size": 4.9, "mean_absolute_difference_in_changes_between_members_as_percent_of_their_mean_size": null}, "HSE06-D3 against CCSD(T)-corrected": {"on_each_member's_sign": {"agree": 2, "disagree": 0}, "on_each_pair's_order": {"agree": 0, "disagree": 0, "too_close_to_tell": 1}, "mean_difference": -0.065, "mean_absolute_difference_as_percent_of_the_mean_size": 21.3, "mean_absolute_difference_in_changes_between_members_as_percent_of_their_mean_size": null}, "ωB97M-V against CCSD(T)-corrected": {"on_each_member's_sign": {"agree": 2, "disagree": 0}, "on_each_pair's_order": {"agree": 0, "disagree": 0, "too_close_to_tell": 1}, "mean_difference": -0.07, "mean_absolute_difference_as_percent_of_the_mean_size": 23.0, "mean_absolute_difference_in_changes_between_members_as_percent_of_their_mean_size": null}}}]}